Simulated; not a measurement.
{"formula": "FrCl3", "space_group": "Pnma", "property": "orbital make-up of the electronic states", "method": {"name": "r²SCAN+rVV10, with Löwdin's projections of the states", "program": "our DFT code", "known_error": "In our tests on 61 crystals, our DFT code and VASP agreed within 0.05 eV on a centre and 1 point on a share nine times in ten, but another choice of orbitals often changes a share by 10 to 60% of itself, and typically moves a centre by 0.1 eV, or by 0.3 for an early metal's d and 0.7 for a metal's p."}, "notes": ["Our DFT code projects the states on free atoms' orbitals, made orthogonal by Löwdin's method, and our own script averages over energy, so counts and shares are approximate.", "A shell's centre is the mean energy of the middle 80% of its filled states, over all its element's atoms, and its marks are the means around their 10% and 90% points. Its count includes its share of the bonds, so a formally empty shell has one too.", "Energies are from the valence-band top, and states are counted down to −17 eV. A shell may have gaps between its marks, so its centre is a mean and needn't be a level. Weight in a distant band can pull a mark far out, and the centre too.", "The shares of the highest filled and the lowest empty state are means over any states that are degenerate with them. Those within 0.3 eV can differ, since a flatter band nearby can outweigh that state.", "The rest of the states lies in shells that aren't named, such as most elements' outer s, or in no orbital, as between the atoms. Most metals' empty p shells aren't projected on, so their neighbours' counts and shares take in part of that weight.", "The values leave out spin–orbit coupling.", "The remaining notes are on the crystal's structure and ground state.", "Nearly all the compounds of Fr from which the hull is built are copies of like elements' compounds, so a missing competing phase is likelier than usual.", "DFT overbinds the Cl₃⁻ ion. In our test of the free ion, Cl⁻ and Cl₂ bind by 1.07 eV in CCSD(T), but by 1.50 in r²SCAN and 1.29 in HSE06. So a crystal that holds it can seem more stable than it is, by about that difference for each ion. In our tests on three salts of Br₃⁻ and I₃⁻, which are measured from the solid halogens, r²SCAN and HSE06 differed by under 0.1 eV, against 0.6 to 0.7 for those of F₃⁻.", "The gap of a halide in r²SCAN+rVV10 is typically 25 to 35% too narrow, by our tests."], "structure": {"cell": {"a": 8.868, "b": 6.401, "c": 9.634}, "sites": [["Fr", "4c", 0.1966, 0.25, 0.0531], ["Cl", "4c", 0.1067, 0.25, 0.5794], ["Cl", "4c", 0.2983, 0.25, 0.3998], ["Cl", "4c", 0.4399, 0.25, 0.7508]], "relaxed_in": "r²SCAN+rVV10", "starting_structure": "a guess, made by putting other elements into another crystal's structure, with its cell estimated from like compounds, by learned potentials and a fit to DFT's volumes"}, "values": {"filled_shells": {"Cl 3p": {"electrons_per_atom": 5.3, "centre_eV": -1.75, "lower_mark_eV": -4.8, "upper_mark_eV": -0.4}}, "shares_within_0.3_eV_of_the_valence_band_top_percent": {"Cl 3p": 98, "the rest": 2}, "shares_within_0.3_eV_of_the_conduction_band_bottom_percent": {"Cl 3p": 93, "the rest": 7}, "shares_of_the_highest_filled_state_percent": {"Cl 3p": 97, "the rest": 3}, "shares_of_the_lowest_empty_state_percent": {"Cl 3p": 89, "the rest": 11}}, "ground_state": {"method": "r²SCAN+rVV10", "program": "our DFT code", "energy_above_hull_meV_per_atom": 0, "magnetic_order": "none"}, "run_times": {"this_property": ["Our DFT code, r²SCAN+rVV10 single point with density of states (16 atoms, 36 k-points, 378-point k-mesh for the density of states): 27 s on 16 vCPUs (AMD EPYC)."]}}